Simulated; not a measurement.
{"material": "F-43m ZnSe(110) on Fm-3m HfO₂(110)", "family": "junctions of semiconductors and insulators", "design": {"substrate": "HfO2 Fm-3m", "film": "ZnSe", "fit": 1}, "method": "One abrupt interface between two stoichiometric slabs in vacuum, at 0 K, with the film strained to the substrate. Indices are on the axes of each space group's standard setting. Each crystal was relaxed beforehand in r²SCAN+rVV10 in VASP. The learned potential PET-MAD ranked its faces and endings, and with D3 chose the arrangement, and but for magnetic metals and some other magnets set the film's thinning and inner displacements and each slab's far face, which DFT holds as they are. r²SCAN+rVV10 in our DFT code (PAW, 480 eV, dipole correction) relaxed up to 6 Å on each side of the interface, and the same atoms of each slab alone, for up to three pairs of endings. The values are those of the pair with the highest work of separation less the cost of its two cuts, which is the potential's less what the bare slabs gain in DFT. Band edges are those of the unstrained bulk crystals in HSE06, plus any spin–orbit shift from r²SCAN in VASP, lined up by the atoms' potentials in each slab's middle, and followed to the interface along any field there.", "check_against_measurements": {"summary": "The valence offsets were compared with published measurements on 103 pairs, whatever face was measured, and the conduction offsets on 40, many of them derived from measured gaps. They were 0.91 and 0.93 eV off (root mean square). Half of the valence offsets were within 0.38 eV, but 19 missed by over 1 eV, and the worst by 3.9 eV. Sorted afterwards, those with a face that is said to be made neutral by a partly filled plane, or with a warning of a field, did no better than predicting no change, and those with a gap of over 6 eV were about 1.2 eV off. The work and the dipole are unchecked. About a fifth of the library was added after this comparison: most of its magnets, ordered alloys and semimetals, every crystal of over 24 atoms, and those with Pr, Nd or a noble gas.", "properties": {"valence offset": {"bar": "missed, with a mean error in a change of 0.92 eV, against a bar of 0.35 and 1.76 for predicting no change", "least_change_taken_as_resolved": "0.95 eV"}, "conduction offset": {"bar": "missed, with a mean error in a change of 0.70 eV, against a bar of 0.35 and 1.42 for predicting no change", "least_change_taken_as_resolved": "0.95 eV"}}}, "known_limit": "Our DFT code often warns that a k-mesh, which is shifted off Γ, lacks the crystal's symmetry. For 107 bulk crystals with that warning, the HSE06 gaps were within 0.1 eV of VASP's. Its effect on the slabs is untested.", "warnings": ["Nothing tests how far the two crystals would react in time, or whether this interface could be grown. Other faces, endings or oxygen contents can give very different values."], "caution": "Some of these results are doubtful; see the notes after them.", "substrate": {"formula": "HfO2", "space_group": "Fm-3m", "lattice_lengths_A": [5.038, 5.038, 5.038], "face": "(110)", "cells_in_the_ending": 1, "outer_planes_before_relaxing": "HfO₂, HfO₂ at 1.8 Å", "on_the_relaxed_bare_face": "each element's outermost atom lies at a depth of 0.0 Å for O and 0.3 Å for Hf", "hse06_gap_eV": 5.43, "r2scan_rvv10_gap_without_spin_orbit_coupling_eV": 4.29, "spin_orbit_coupling_included": true, "bare_ionisation_energy_eV": 6.62, "bare_electron_affinity_eV": 1.18}, "film": {"formula": "ZnSe", "space_group": "F-43m", "lattice_lengths_A": [5.645, 5.645, 5.645], "face": "(110)", "cells_in_the_ending": 1, "outer_planes_before_relaxing": "ZnSe, ZnSe at 2.0 Å", "on_the_relaxed_bare_face": "each element's outermost atom lies at a depth of 0.0 Å for Se and 0.6 Å for Zn", "note": "The lattice lengths are the unstrained crystal's, and the bare levels the strained film's.", "hse06_gap_eV": 2.34, "r2scan_rvv10_gap_without_spin_orbit_coupling_eV": 1.87, "spin_orbit_coupling_included": true, "bare_ionisation_energy_eV": 6.16, "bare_electron_affinity_eV": 3.82}, "fit": "3 cells of ZnSe(110) on 4 of HfO₂(110), with [1-1-2] along [1-10], in 71.8 Å² and 192 atoms; the film is strained by +3.1% and +3.1% in the plane and −1.8% along its normal", "values": {"valence_offset_eV": 2.36, "conduction_offset_eV": -0.73, "work_of_separation_J_per_m2": 0.71, "shortest_distance_across_A": 1.86, "interface_dipole_eV": 1.91, "alignment": "straddling (type I), with the lower conduction edge in ZnSe and the higher valence edge in ZnSe"}, "standard_errors": {}, "definitions": {"valence_offset_eV": "The film's valence edge less the substrate's.", "conduction_offset_eV": "The film's conduction edge less the substrate's.", "work_of_separation_J_per_m2": "The energy to part the interface into two relaxed slabs, with the film still strained.", "shortest_distance_across_A": "The shortest distance between an atom of the substrate and one of the film.", "interface_dipole_eV": "How far joining raises the film's levels against the substrate's, from where a common vacuum level puts them."}, "search": ["the learned potential PET-MAD, with D3's dispersion, relaxed 32 placings, and has a work of separation of 0.80 J/m² for this one", "HfO₂ ends, before relaxing and in one cell of its face, in HfO₂, HfO₂ at 1.8 Å", "ZnSe ends, before relaxing and in one cell of its face, in ZnSe, ZnSe at 2.0 Å"], "other_endings": [], "bonding": "shortest distance across 1.86 Å (Zn–O, the film's atom first); contacts within 1.17 times their covalent radii and 0.7 Å of both atoms' shortest: Zn–O 2.8 per nm² at 1.86–1.89 Å, Se–Hf 2.8 per nm² at 2.75–2.94 Å", "structure": {"cell_A": [[7.125, 0.0, 0.0], [0.0, 10.076, 0.0], [0.0, 0.0, 51.84]], "symbols": "Hf O O Hf O O Hf O O Hf O O Hf O O Hf O O Hf O O Hf O O Hf O O Hf O O Hf O O Hf O O Hf O O Hf O O Hf O O Hf O O Hf O O Hf O O Hf O O Hf O O Hf O O Hf O O Hf O O Hf O O Hf O O Hf O O Hf O O Hf O O Hf O O Hf O O Hf O O Hf O O Hf O O Hf O O Hf O O Hf O O Hf O O Hf O O Hf O O Hf O O Hf O O Hf O O Hf O O Hf O O Zn Se Zn Se Zn Se Zn Se Zn Se Zn Se Zn Se Zn Se Zn Se Zn Se Zn Se Zn Se Zn Se Zn Se Zn Se Zn Se Zn Se Zn Se Zn Se Zn Se Zn Se Zn Se Zn Se Zn Se Zn Se Zn Se Zn Se Zn Se Zn Se Zn Se", "substrate_atoms": 132, "positions_from_the_learned_potential_A": [[3.56, 10.07, 6.99], [1.78, 1.21, 6.74], [1.78, 3.82, 6.74], [1.78, 2.52, 8.39], [3.56, 3.76, 8.56], [0.0, 1.26, 8.56], [7.12, 0.0, 10.41], [1.78, 1.26, 10.34], [1.78, 3.78, 10.34], [1.78, 2.52, 12.13], [0.0, 3.78, 12.13], [3.56, 1.26, 12.13], [0.0, 0.0, 13.91], [1.78, 1.26, 13.91], [1.78, 3.78, 13.91], [1.78, 2.52, 15.69], [0.0, 3.78, 15.69], [0.0, 1.26, 15.69], [0.0, 0.0, 17.47], [1.78, 1.26, 17.47], [1.78, 3.78, 17.47], [1.78, 2.52, 19.25], [0.0, 3.78, 19.25], [0.0, 1.26, 19.25], [7.06, 0.02, 21.01], [1.75, 1.19, 21.05], [1.8, 3.71, 20.97], [1.77, 2.52, 22.71], [0.31, 4.03, 22.99], [7.06, 1.51, 22.77], [0.08, 0.25, 24.49], [1.72, 1.47, 24.54], [0.4, 4.6, 26.27], [3.56, 5.03, 6.99], [1.78, 6.25, 6.74], [1.78, 8.86, 6.74], [1.78, 7.55, 8.39], [3.56, 8.8, 8.56], [0.0, 6.3, 8.56], [7.12, 5.04, 10.41], [1.78, 6.3, 10.34], [1.78, 8.82, 10.34], [1.78, 7.56, 12.13], [0.0, 8.82, 12.13], [3.56, 6.3, 12.13], [0.0, 5.04, 13.91], [1.78, 6.3, 13.91], [1.78, 8.82, 13.91], [1.78, 7.56, 15.69], [0.0, 8.82, 15.69], [0.0, 6.3, 15.69], [0.0, 5.04, 17.47], [1.78, 6.3, 17.47], [1.78, 8.82, 17.47], [1.78, 7.56, 19.25], [0.0, 8.82, 19.25], [0.0, 6.3, 19.25], [0.06, 5.06, 21.05], [1.82, 6.2, 21.01], [1.74, 8.75, 21.18], [1.88, 7.57, 22.94], [6.67, 9.15, 22.96], [0.07, 6.59, 22.7], [7.06, 5.28, 24.6], [1.88, 6.12, 24.53], [1.62, 8.98, 24.35], [0.0, 10.07, 6.99], [5.34, 1.21, 6.74], [5.34, 3.82, 6.74], [5.35, 2.52, 8.39], [0.0, 3.76, 8.56], [3.56, 1.26, 8.56], [3.56, 0.0, 10.41], [5.34, 1.26, 10.34], [5.34, 3.78, 10.34], [5.34, 2.52, 12.13], [3.56, 3.78, 12.13], [7.12, 1.26, 12.13], [3.56, 0.0, 13.91], [5.34, 1.26, 13.91], [5.34, 3.78, 13.91], [5.34, 2.52, 15.69], [3.56, 3.78, 15.69], [3.56, 1.26, 15.69], [3.56, 0.0, 17.47], [5.34, 1.26, 17.47], [5.34, 3.78, 17.47], [5.34, 2.52, 19.25], [3.56, 3.78, 19.25], [3.56, 1.26, 19.25], [3.59, 0.03, 21.03], [5.34, 1.16, 20.97], [5.34, 3.71, 21.22], [5.27, 2.58, 23.03], [3.28, 3.96, 23.06], [3.58, 1.46, 22.72], [3.39, 0.13, 24.59], [5.31, 1.08, 24.62], [5.33, 3.97, 24.5], [0.0, 5.03, 6.99], [5.34, 6.25, 6.74], [5.34, 8.86, 6.74], [5.35, 7.55, 8.39], [0.0, 8.8, 8.56], [3.56, 6.3, 8.56], [3.56, 5.04, 10.41], [5.34, 6.3, 10.34], [5.34, 8.82, 10.34], [5.34, 7.56, 12.13], [3.56, 8.82, 12.13], [7.12, 6.3, 12.13], [3.56, 5.04, 13.91], [5.34, 6.3, 13.91], [5.34, 8.82, 13.91], [5.34, 7.56, 15.69], [3.56, 8.82, 15.69], [3.56, 6.3, 15.69], [3.56, 5.04, 17.47], [5.34, 6.3, 17.47], [5.34, 8.82, 17.47], [5.34, 7.56, 19.25], [3.56, 8.82, 19.25], [3.56, 6.3, 19.25], [3.55, 5.03, 21.0], [5.37, 6.21, 21.02], [5.32, 8.75, 20.95], [5.38, 7.57, 22.67], [3.77, 8.97, 22.96], [3.62, 6.44, 22.74], [3.79, 5.35, 24.54], [5.41, 6.6, 24.57], [3.81, 9.09, 26.01], [3.45, 1.12, 44.5], [5.53, 2.17, 45.1], [6.67, 1.37, 43.1], [1.89, 2.23, 43.04], [3.12, 1.36, 41.06], [3.09, 8.94, 41.1], [6.67, 1.37, 39.13], [1.89, 2.23, 39.13], [3.11, 1.37, 37.17], [3.07, 8.95, 37.17], [6.67, 1.37, 35.21], [1.89, 2.23, 35.21], [3.11, 1.37, 33.25], [3.07, 8.95, 33.25], [6.7, 1.36, 31.32], [1.9, 2.24, 31.33], [3.17, 1.27, 29.41], [3.15, 8.89, 29.41], [7.06, 1.14, 27.95], [2.07, 2.05, 27.47], [5.83, 4.48, 44.5], [0.78, 5.53, 45.1], [1.92, 4.73, 43.1], [4.26, 5.59, 43.04], [5.49, 4.72, 41.06], [5.46, 2.22, 41.1], [1.92, 4.73, 39.13], [4.26, 5.59, 39.13], [5.48, 4.73, 37.17], [5.45, 2.23, 37.17], [1.92, 4.73, 35.21], [4.26, 5.59, 35.21], [5.48, 4.73, 33.25], [5.45, 2.23, 33.25], [1.91, 4.74, 31.28], [4.26, 5.54, 31.26], [5.43, 4.75, 29.17], [5.47, 2.25, 29.36], [1.71, 4.46, 27.59], [3.97, 5.57, 27.32], [1.08, 7.84, 44.5], [3.16, 8.88, 45.1], [4.3, 8.08, 43.1], [6.64, 8.95, 43.04], [0.74, 8.08, 41.06], [0.71, 5.58, 41.1], [4.29, 8.09, 39.13], [6.64, 8.95, 39.13], [0.73, 8.09, 37.17], [0.7, 5.59, 37.17], [4.29, 8.09, 35.21], [6.64, 8.95, 35.21], [0.73, 8.09, 33.25], [0.7, 5.59, 33.25], [4.35, 8.03, 31.33], [6.68, 8.94, 31.24], [0.82, 8.1, 29.19], [0.6, 5.64, 29.42], [4.36, 8.06, 27.44], [6.76, 8.96, 27.18]], "relaxed_positions_A": [[3.56, 10.07, 6.99], [1.78, 1.21, 6.74], [1.78, 3.82, 6.74], [1.78, 2.52, 8.39], [3.56, 3.76, 8.56], [0.0, 1.26, 8.56], [7.12, 0.0, 10.41], [1.78, 1.26, 10.34], [1.78, 3.78, 10.34], [1.78, 2.52, 12.13], [0.0, 3.78, 12.13], [3.56, 1.26, 12.13], [0.0, 0.0, 13.91], [1.78, 1.26, 13.91], [1.78, 3.78, 13.91], [1.78, 2.52, 15.69], [0.0, 3.78, 15.69], [0.0, 1.26, 15.69], [0.0, 0.0, 17.47], [1.78, 1.26, 17.47], [1.78, 3.78, 17.47], [1.78, 2.52, 19.25], [0.0, 3.78, 19.25], [0.0, 1.26, 19.25], [7.05, 0.02, 21.04], [1.74, 1.17, 21.04], [1.81, 3.69, 20.96], [1.76, 2.52, 22.72], [0.34, 4.07, 22.98], [7.04, 1.54, 22.75], [0.06, 0.27, 24.51], [1.69, 1.48, 24.54], [0.47, 4.55, 26.22], [3.56, 5.03, 6.99], [1.78, 6.25, 6.74], [1.78, 8.86, 6.74], [1.78, 7.55, 8.39], [3.56, 8.8, 8.56], [0.0, 6.3, 8.56], [7.12, 5.04, 10.41], [1.78, 6.3, 10.34], [1.78, 8.82, 10.34], [1.78, 7.56, 12.13], [0.0, 8.82, 12.13], [3.56, 6.3, 12.13], [0.0, 5.04, 13.91], [1.78, 6.3, 13.91], [1.78, 8.82, 13.91], [1.78, 7.56, 15.69], [0.0, 8.82, 15.69], [0.0, 6.3, 15.69], [0.0, 5.04, 17.47], [1.78, 6.3, 17.47], [1.78, 8.82, 17.47], [1.78, 7.56, 19.25], [0.0, 8.82, 19.25], [0.0, 6.3, 19.25], [0.07, 5.06, 21.07], [1.83, 6.18, 21.01], [1.73, 8.73, 21.16], [1.9, 7.56, 22.94], [6.62, 9.19, 22.97], [0.08, 6.62, 22.68], [7.09, 5.29, 24.6], [1.9, 6.14, 24.51], [1.6, 9.01, 24.3], [0.0, 10.07, 6.99], [5.34, 1.21, 6.74], [5.34, 3.82, 6.74], [5.35, 2.52, 8.39], [0.0, 3.76, 8.56], [3.56, 1.26, 8.56], [3.56, 0.0, 10.41], [5.34, 1.26, 10.34], [5.34, 3.78, 10.34], [5.34, 2.52, 12.13], [3.56, 3.78, 12.13], [7.12, 1.26, 12.13], [3.56, 0.0, 13.91], [5.34, 1.26, 13.91], [5.34, 3.78, 13.91], [5.34, 2.52, 15.69], [3.56, 3.78, 15.69], [3.56, 1.26, 15.69], [3.56, 0.0, 17.47], [5.34, 1.26, 17.47], [5.34, 3.78, 17.47], [5.34, 2.52, 19.25], [3.56, 3.78, 19.25], [3.56, 1.26, 19.25], [3.58, 0.02, 21.05], [5.32, 1.14, 20.96], [5.34, 3.69, 21.21], [5.25, 2.58, 23.03], [3.29, 3.97, 23.06], [3.56, 1.46, 22.7], [3.38, 0.13, 24.59], [5.28, 1.11, 24.61], [5.35, 4.0, 24.47], [0.0, 5.03, 6.99], [5.34, 6.25, 6.74], [5.34, 8.86, 6.74], [5.35, 7.55, 8.39], [0.0, 8.8, 8.56], [3.56, 6.3, 8.56], [3.56, 5.04, 10.41], [5.34, 6.3, 10.34], [5.34, 8.82, 10.34], [5.34, 7.56, 12.13], [3.56, 8.82, 12.13], [7.12, 6.3, 12.13], [3.56, 5.04, 13.91], [5.34, 6.3, 13.91], [5.34, 8.82, 13.91], [5.34, 7.56, 15.69], [3.56, 8.82, 15.69], [3.56, 6.3, 15.69], [3.56, 5.04, 17.47], [5.34, 6.3, 17.47], [5.34, 8.82, 17.47], [5.34, 7.56, 19.25], [3.56, 8.82, 19.25], [3.56, 6.3, 19.25], [3.56, 5.01, 21.04], [5.37, 6.19, 21.01], [5.32, 8.72, 20.94], [5.39, 7.57, 22.68], [3.75, 8.98, 22.94], [3.64, 6.44, 22.74], [3.82, 5.37, 24.58], [5.42, 6.62, 24.56], [3.85, 9.0, 25.9], [3.53, 1.14, 44.47], [5.62, 2.19, 45.07], [6.76, 1.39, 43.07], [1.97, 2.25, 43.01], [3.2, 1.39, 41.03], [3.17, 8.96, 41.06], [6.75, 1.39, 39.1], [1.97, 2.25, 39.1], [3.19, 1.39, 37.14], [3.16, 8.97, 37.14], [6.75, 1.39, 35.18], [1.97, 2.25, 35.18], [3.19, 1.39, 33.22], [3.16, 8.97, 33.22], [6.79, 1.39, 31.31], [1.99, 2.27, 31.29], [3.28, 1.31, 29.41], [3.23, 8.93, 29.37], [7.19, 1.24, 27.92], [2.22, 2.09, 27.42], [5.91, 4.5, 44.47], [0.87, 5.55, 45.07], [2.01, 4.75, 43.07], [4.35, 5.61, 43.01], [5.57, 4.75, 41.03], [5.54, 2.25, 41.06], [2.0, 4.75, 39.1], [4.34, 5.61, 39.1], [5.56, 4.75, 37.14], [5.53, 2.25, 37.14], [2.0, 4.75, 35.18], [4.34, 5.61, 35.18], [5.56, 4.75, 33.22], [5.53, 2.25, 33.22], [1.98, 4.77, 31.26], [4.32, 5.58, 31.23], [5.49, 4.77, 29.19], [5.58, 2.28, 29.33], [1.77, 4.48, 27.59], [4.02, 5.6, 27.31], [1.16, 7.86, 44.47], [3.24, 8.91, 45.07], [4.38, 8.11, 43.07], [6.72, 8.97, 43.01], [0.82, 8.1, 41.03], [0.79, 5.6, 41.06], [4.38, 8.11, 39.1], [6.72, 8.97, 39.1], [0.81, 8.11, 37.14], [0.78, 5.61, 37.14], [4.38, 8.11, 35.18], [6.72, 8.97, 35.18], [0.81, 8.11, 33.22], [0.78, 5.61, 33.22], [4.42, 8.06, 31.31], [6.75, 8.97, 31.2], [0.9, 8.14, 29.2], [0.65, 5.67, 29.38], [4.44, 8.1, 27.42], [6.83, 9.04, 27.13]], "largest_force_eV_per_A": 0.071}, "notes_on_the_results": {"warnings": ["The joined cell has rearranged, moving an atom of O in HfO₂ by 2.2 Å, and another search could end elsewhere.", "The crystals have begun to react or mix, and the values include that. These atoms have lost at least half of their shortest bonds to their own crystal, and are bonded to the other: 2 O of HfO₂ (from Hf to Zn)."]}, "run_times": ["structure search with the learned potential PET-MAD and D3 (192 atoms): 804 s on 16 vCPUs (AMD EPYC).", "r²SCAN+rVV10 potentials and edges of a bulk crystal in our DFT code, 2 runs (2 to 3 atoms): 5 to 7 s each on 16 vCPUs (Intel Xeon).", "HSE06 band edges of a bulk crystal in our DFT code, 2 runs (2 to 3 atoms): 6 to 8 s each on 16 vCPUs (AMD EPYC, Intel Xeon).", "r²SCAN+rVV10 relaxation of a slab in our DFT code, 3 runs (60 to 192 atoms): 27 to 931 s each on 16 vCPUs (AMD EPYC, Intel Xeon).", "r²SCAN+rVV10 single point of a slab in our DFT code, 3 runs (60 to 192 atoms): 42 to 338 s each on 16 vCPUs (AMD EPYC)."]}